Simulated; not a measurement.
{"series": "Ordered monolayers: R = octyl; bare Pd(111); 4.36 molecules per nm²", "what_changes": "the head", "about": "These values are gathered from the members' own records, and the series may have further members that aren't given here. A pair of members is compared in the methods that have both. The methods disagree on it if two put it in opposite orders, each by more than any stated margin, and it's otherwise too close to tell if one is within that margin. Signs are counted likewise. A percentage is null where the mean size is within the margin. Agreement between methods doesn't show that they're right.", "quantities": [{"quantity": "the energy of the equation, per molecule, in eV", "methods_and_checks": ["Plane-wave PAW DFT in VASP 6.6.1, at 0 K with no vibrations. rev-vdW-DF2 relaxed the structures, and r²SCAN+rVV10, optB88-vdW and BEEF-vdW are single points on those. These calculations missed our marks against measured monolayers, as their changes of work function are off by 69 to 87%, mostly too negative, and their energies are unchecked. A second, harder search of 55 random layers found a packing over 0.1 eV lower for 3 of them, by up to 0.3 eV (16%). It moved their changes of work function, which depend strongly on the packing, by about 0.14 eV (12%) on average, and by up to 1.6 eV."], "members": [{"member": "R–COOH → RCOO* + ½ H₂", "rev-vdW-DF2": -0.9, "r²SCAN+rVV10": -1.06, "optB88-vdW": -1.25, "BEEF-vdW": -0.46}, {"member": "R–NH₂ → RNH₂*", "rev-vdW-DF2": -1.48, "r²SCAN+rVV10": -1.62, "optB88-vdW": -1.75, "BEEF-vdW": -0.94}, {"member": "R–PO(OH)₂ → RPO₃H* + ½ H₂", "rev-vdW-DF2": -1.55, "r²SCAN+rVV10": -1.79, "optB88-vdW": -1.93, "BEEF-vdW": -0.92}, {"member": "R–SH → RS* + ½ H₂", "rev-vdW-DF2": -2.17, "r²SCAN+rVV10": -2.34, "optB88-vdW": -2.36, "BEEF-vdW": -1.52}], "agreement": {"margin": 0.1, "all methods": {"on_each_member's_sign": {"agree": 4, "disagree": 0}, "on_each_pair's_order": {"agree": 5, "disagree": 0, "too_close_to_tell": 1}}, "r²SCAN+rVV10 against rev-vdW-DF2": {"on_each_member's_sign": {"agree": 4, "disagree": 0}, "on_each_pair's_order": {"agree": 5, "disagree": 0, "too_close_to_tell": 1}, "mean_difference": -0.178, "mean_absolute_difference_as_percent_of_the_mean_size": 11.6, "mean_absolute_difference_in_changes_between_members_as_percent_of_their_mean_size": 8.0}, "optB88-vdW against rev-vdW-DF2": {"on_each_member's_sign": {"agree": 4, "disagree": 0}, "on_each_pair's_order": {"agree": 5, "disagree": 0, "too_close_to_tell": 1}, "mean_difference": -0.297, "mean_absolute_difference_as_percent_of_the_mean_size": 19.5, "mean_absolute_difference_in_changes_between_members_as_percent_of_their_mean_size": 16.8}, "BEEF-vdW against rev-vdW-DF2": {"on_each_member's_sign": {"agree": 4, "disagree": 0}, "on_each_pair's_order": {"agree": 5, "disagree": 0, "too_close_to_tell": 1}, "mean_difference": 0.565, "mean_absolute_difference_as_percent_of_the_mean_size": 37.0, "mean_absolute_difference_in_changes_between_members_as_percent_of_their_mean_size": 18.6}}}, {"quantity": "the change of work function, in eV", "methods_and_checks": ["Plane-wave PAW DFT in VASP 6.6.1, at 0 K with no vibrations. rev-vdW-DF2 relaxed the structures, and r²SCAN+rVV10, optB88-vdW and BEEF-vdW are single points on those. These calculations missed our marks against measured monolayers, as their changes of work function are off by 69 to 87%, mostly too negative, and their energies are unchecked. A second, harder search of 55 random layers found a packing over 0.1 eV lower for 3 of them, by up to 0.3 eV (16%). It moved their changes of work function, which depend strongly on the packing, by about 0.14 eV (12%) on average, and by up to 1.6 eV."], "members": [{"member": "R–COOH → RCOO* + ½ H₂", "rev-vdW-DF2": -1.23, "r²SCAN+rVV10": -1.12, "optB88-vdW": -1.15, "BEEF-vdW": -1.0}, {"member": "R–NH₂ → RNH₂*", "rev-vdW-DF2": -2.94, "r²SCAN+rVV10": -2.93, "optB88-vdW": -2.91, "BEEF-vdW": -2.83}, {"member": "R–PO(OH)₂ → RPO₃H* + ½ H₂", "rev-vdW-DF2": -1.35, "r²SCAN+rVV10": -1.22, "optB88-vdW": -1.32, "BEEF-vdW": -1.11}, {"member": "R–SH → RS* + ½ H₂", "rev-vdW-DF2": -1.68, "r²SCAN+rVV10": -1.58, "optB88-vdW": -1.6, "BEEF-vdW": -1.48}], "agreement": {"margin": 0.3, "all methods": {"on_each_member's_sign": {"agree": 4, "disagree": 0}, "on_each_pair's_order": {"agree": 4, "disagree": 0, "too_close_to_tell": 2}}, "r²SCAN+rVV10 against rev-vdW-DF2": {"on_each_member's_sign": {"agree": 4, "disagree": 0}, "on_each_pair's_order": {"agree": 5, "disagree": 0, "too_close_to_tell": 1}, "mean_difference": 0.0875, "mean_absolute_difference_as_percent_of_the_mean_size": 4.9, "mean_absolute_difference_in_changes_between_members_as_percent_of_their_mean_size": 6.8}, "optB88-vdW against rev-vdW-DF2": {"on_each_member's_sign": {"agree": 4, "disagree": 0}, "on_each_pair's_order": {"agree": 4, "disagree": 0, "too_close_to_tell": 2}, "mean_difference": 0.055, "mean_absolute_difference_as_percent_of_the_mean_size": 3.1, "mean_absolute_difference_in_changes_between_members_as_percent_of_their_mean_size": 3.7}, "BEEF-vdW against rev-vdW-DF2": {"on_each_member's_sign": {"agree": 4, "disagree": 0}, "on_each_pair's_order": {"agree": 5, "disagree": 0, "too_close_to_tell": 1}, "mean_difference": 0.195, "mean_absolute_difference_as_percent_of_the_mean_size": 10.8, "mean_absolute_difference_in_changes_between_members_as_percent_of_their_mean_size": 7.7}}}]}